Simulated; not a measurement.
{"property": "the segregation of a surface solute to a step, and its effect on the step's energy", "crystal": "hcp Ru", "terrace": "(0001)", "step": "the B step (close-packed, with a triangular microfacet)", "guest": "Si", "series": ["Solutes at the B step (close-packed, with a triangular microfacet) on Ru(0001), by the guest", "Si as a solute at steps, by the surface and its step"], "method": "Plane-wave PAW DFT in VASP 6.6.1, in r²SCAN+rVV10, PBEsol and RPBE, with the datasets Si and Ru (made for PBE), a cutoff of 400 eV and 0.3 eV of first-order Methfessel–Paxton smearing, from which the energies are extrapolated to none. In rVV10, b is 11.95. PBEsol relaxed the atoms, keeping their symmetry, until no force passed 0.019 eV/Å, with rough real-space projectors and 5 k-points in the whole zone. Each method's energy is a single point on that structure, stretched to the method's own bulk lattice, on 9 k-points in PBEsol and as dense a mesh in the others. The runs have no spin. There is no spin–orbit, zero-point or thermal term. No reconstruction was tried, though some real faces and edges have one. The slab is a (01-19) vicinal face of 138 atoms, about 5 layers thick with its lowest 69 atoms held, whose terraces are 10.5 Å wide on average, between A and B steps in turn. It has one guest in each 8.1 Å along the steps. All sites share that cell and k-mesh, and the single points have a dipole correction.", "definitions": "The guest took the place of one Ru atom in the top layer: in the terrace's middle, in the step's edge, or in its foot, which is the lower terrace's first bare row. It was also added against the step, where the next row would begin, and in each sort of hollow in the terrace's middle. Those slabs have one more Ru atom, which is counted at the bulk metal's energy, as if it came from a kink. Deeper sites, kinks and pairs of guests weren't tried, and any of them may lie lower. The binding is the lowest energy in the terrace's middle less the lowest at the step, so a positive one means that the guest gathers at steps. The ratio of occupancies is the Boltzmann factor of that alone, for dilute guests in equilibrium. The change in the step's energy is for moving one guest from the terraces to each 8.1 Å of step. Distances are PBEsol's, with the edge and the terrace's plane taken at the unrelaxed sites, and neighbours' coordinates are along the step, across it towards the lower terrace, and up from the terrace. A change in the work function is from the clean slab's, is converged only to about 0.04 eV, and is left out where a run's density hadn't settled enough for that.", "known_errors": "This method missed our check against 30 observations of whether a guest gathers at steps, which asked it to beat always guessing steps. The sign of r²SCAN+rVV10's binding was right in 27 of the 29 that it was run on, and PBEsol's and RPBE's in 28 of 30, exactly as many as by that guess. Every wrong sign was that of a binding within about 0.06 eV of zero, and r²SCAN+rVV10's for Fe in Pt compared unlike magnetic states. The test is weak: only two of the observed guests stay on terraces, several were seen as rows and not as single atoms, and it doesn't test the binding's size. Those counts are for our usual k-mesh. On a denser one, r²SCAN+rVV10's binding of S on Cu(100) goes from just under zero to 0.02 eV, which makes that sign wrong too. The cell's size is the largest numerical error that we found. In PBEsol tests of guests on Cu, Mo and Ru, terraces about 1.5 times as wide moved the binding by 0.01 to 0.12 eV, which is 5 to 40% of those over 0.1 eV. From five to seven layers, that of Cu in Mo ranged from 0.30 to 0.35 eV. From five to eight, that of In in Cu fell from 0.13 to 0.09 eV, though on a denser k-mesh only from 0.11 to 0.10. Denser meshes moved four guests' bindings by at most 0.02 eV (17%), but that of S on a thinner slab of Cu(100) from 0.03 to 0.06 eV. For 40 guests on Cu and Ag that we chose for their sensitivity to the mesh, one 1.4 times as dense each way as our usual one moved the bindings by a median of 0.03 eV and by at most 0.05 eV, and those over 0.1 eV by 4 to 30%. On Al, a mesh 1.7 times as dense each way as our usual one moved them by up to 0.05 eV, which took that of Ag from 0.25 to 0.20 eV (20%). Relaxing in each method moved those of In and O on Cu, which have no spin, by under 0.01 eV (5%). In r²SCAN+rVV10 it lowered that of Mo in Cu, whose moment differs between methods, by 0.03 eV (19%). Randomly moved starts found no lower site in four cases.", "binding_to_the_step_eV": {"r²SCAN+rVV10": 0.35, "PBEsol": 0.35, "RPBE": 0.3}, "agreement": "The methods agree on its sign, and their range is 16% of their mean.", "energies_relative_to_that_in_the_terrace_eV": {"in the edge": {"r²SCAN+rVV10": -0.35, "PBEsol": -0.35, "RPBE": -0.3}, "in the foot": {"r²SCAN+rVV10": 0.71, "PBEsol": 0.7, "RPBE": 0.59}, "added against the step": {"r²SCAN+rVV10": 0.06, "PBEsol": 0.05, "RPBE": 0.07}, "added on the terrace": {"r²SCAN+rVV10": 0.8, "PBEsol": 0.88, "RPBE": 0.75}}, "lowest_at_the_step": {"r²SCAN+rVV10": "in the edge", "PBEsol": "in the edge", "RPBE": "in the edge"}, "check_of_the_k_mesh": "On the relaxations' mesh, which is about 1.5 times as coarse each way, PBEsol's binding changes by +41 meV (12%), and its energies relative to the terrace by up to 56 meV. The values' own mesh usually errs by much less.", "log10_of_the_ratio_of_the_best_step_site's_occupancy_to_the_best_terrace_site's": {"25 °C": {"r²SCAN+rVV10": 5.9, "PBEsol": 5.9, "RPBE": 5.0}, "200 °C": {"r²SCAN+rVV10": 3.7, "PBEsol": 3.7, "RPBE": 3.2}, "400 °C": {"r²SCAN+rVV10": 2.6, "PBEsol": 2.6, "RPBE": 2.2}}, "change_in_the_step's_energy_at_this_coverage_meV_per_ang": {"r²SCAN+rVV10": -43, "PBEsol": -43, "RPBE": -36}, "clean_A_and_B_steps_mean_energy_from_thicker_slabs_meV_per_ang": {"r²SCAN+rVV10": 229, "PBEsol": 230, "RPBE": 187}, "sites": [{"site": 1, "place": "in the terrace", "nearest_atoms": "3 Ru beneath the surface at 2.57 to 2.59 Å and 6 Ru of the terrace at 2.70 to 2.74 Å", "above_the_terrace's_plane_ang": -0.1, "energy_relative_to_that_in_the_terrace_eV": {"r²SCAN+rVV10": 0.0, "PBEsol": 0.0, "RPBE": 0.0}, "neighbours_from_the_guest_ang": ["Ru 0.00 -1.55 -2.04", "Ru 1.35 0.78 -2.06", "Ru -1.35 0.78 -2.06", "Ru 1.36 -2.34 0.05", "Ru -1.36 -2.34 0.05", "Ru 1.35 2.34 0.01", "Ru -1.35 2.34 0.01", "Ru 2.74 0.00 0.04", "Ru -2.74 0.00 0.04"]}, {"site": 2, "place": "in the edge", "nearest_atoms": "1 Ru beneath the surface at 2.46 Å, 2 Ru of the foot at 2.56 Å, 2 Ru of the terrace at 2.59 Å and 2 Ru of the edge at 2.70 Å", "beyond_the_edge_ang": -0.18, "above_the_edge_ang": -0.17, "energy_relative_to_that_in_the_terrace_eV": {"r²SCAN+rVV10": -0.35, "PBEsol": -0.35, "RPBE": -0.3}, "neighbours_from_the_guest_ang": ["Ru 0.00 -1.41 -2.02", "Ru 1.34 1.00 -1.94", "Ru -1.34 1.00 -1.94", "Ru 1.36 -2.20 0.10", "Ru -1.36 -2.20 0.10", "Ru 2.70 0.09 0.08", "Ru -2.70 0.09 0.08"]}, {"site": 3, "place": "in the foot", "nearest_atoms": "2 Ru of the edge at 2.51 Å, 5 Ru beneath the surface at 2.60 to 2.81 Å, 2 Ru of the terrace at 2.64 Å and 2 Ru of the foot at 2.73 Å", "beyond_the_edge_ang": 0.87, "above_the_edge_ang": -2.1, "energy_relative_to_that_in_the_terrace_eV": {"r²SCAN+rVV10": 0.71, "PBEsol": 0.7, "RPBE": 0.59}, "neighbours_from_the_guest_ang": ["Ru -1.31 -0.95 1.92", "Ru 1.31 -0.95 1.92", "Ru 0.00 1.46 -2.15", "Ru -1.36 2.26 -0.06", "Ru 1.36 2.26 -0.06", "Ru -1.34 -0.85 -2.14", "Ru 1.34 -0.85 -2.14", "Ru 2.73 -0.05 0.01", "Ru -2.73 -0.05 0.01", "Ru -1.35 -2.47 -0.05", "Ru 1.35 -2.47 -0.05"]}, {"site": 4, "place": "added against the step", "nearest_atoms": "1 Ru of the foot at 2.36 Å, 2 Ru of the terrace at 2.49 Å and 2 Ru of the edge at 2.56 Å", "beyond_the_edge_ang": 2.11, "above_the_edge_ang": -0.3, "energy_relative_to_that_in_the_terrace_eV": {"r²SCAN+rVV10": 0.06, "PBEsol": 0.05, "RPBE": 0.07}, "neighbours_from_the_guest_ang": ["Ru 0.00 -1.40 -1.91", "Ru 1.39 1.03 -1.80", "Ru -1.39 1.03 -1.80", "Ru 1.35 -2.17 0.21", "Ru -1.35 -2.17 0.21"]}, {"site": 5, "place": "added on the terrace, in an hcp hollow", "nearest_atoms": "3 Ru of the terrace at 2.35 Å", "above_the_terrace's_plane_ang": 1.65, "energy_relative_to_that_in_the_terrace_eV": {"r²SCAN+rVV10": 0.8, "PBEsol": 0.88, "RPBE": 0.75}, "neighbours_from_the_guest_ang": ["Ru 1.43 0.82 -1.67", "Ru -1.43 0.82 -1.67", "Ru 0.00 -1.67 -1.66"]}, {"site": 6, "place": "added on the terrace, in an fcc hollow", "nearest_atoms": "3 Ru of the terrace at 2.37 to 2.39 Å", "above_the_terrace's_plane_ang": 1.76, "energy_above_this_place's_lowest_in_the_relaxations_eV": {"PBEsol": 0.32}}], "clean_slab_in_PBEsol": {"work_function_eV": 4.86, "atom_of_the_terrace": {"neighbours_within_3.1_ang": 9, "filled_d_states'_centre_relative_to_the_Fermi_level_eV": -2.71}, "atom_of_the_foot": {"neighbours_within_3.1_ang": 11, "filled_d_states'_centre_relative_to_the_Fermi_level_eV": -3.09}, "atom_of_the_edge": {"neighbours_within_3.1_ang": 7, "filled_d_states'_centre_relative_to_the_Fermi_level_eV": -2.6}}, "bulk_lattices_ang": {"r²SCAN+rVV10": {"a": 2.701, "c": 4.253}, "PBEsol": {"a": 2.687, "c": 4.235}, "RPBE": {"a": 2.728, "c": 4.299}}, "run_times": ["r²SCAN+rVV10 fit of a bulk lattice, in VASP (2 atoms): 517 s on 16 vCPUs (AMD EPYC).", "PBEsol fit of a bulk lattice, in VASP (2 atoms): 189 s on 16 vCPUs (AMD EPYC).", "RPBE fit of a bulk lattice, in VASP (2 atoms): 158 s on 16 vCPUs (AMD EPYC).", "PBEsol relaxation of a slab, in VASP, 10 runs (46 to 139 atoms): 730 to 4,159 s each on 32 vCPUs (AMD EPYC).", "PBEsol single point of a slab, in VASP, 10 runs (138 to 139 atoms): 1,340 to 4,052 s each on 32 vCPUs (AMD EPYC, Intel Xeon).", "r²SCAN+rVV10 single point of a slab, in VASP, 8 runs (138 to 139 atoms): 2,504 to 4,344 s each on 32 vCPUs (AMD EPYC, Intel Xeon).", "RPBE single point of a slab, in VASP, 8 runs (138 to 139 atoms): 1,728 to 4,313 s each on 32 vCPUs (AMD EPYC, Intel Xeon)."]}